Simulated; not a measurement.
{"formula": "Nb6BiSb", "space_group": "Pm-3", "property": "Bader charges", "method": {"name": "r²SCAN, with Bader's analysis of the density", "program": "our DFT code", "known_error": "In our tests on over 100 crystals, our DFT code's and VASP's mean charges of an element differed by 0.01 e in the median, and by about 0.3 e at most, in perchlorates, where our DFT code's match a calculation with all the electrons."}, "notes": ["A Bader charge is not an oxidation state: in a salt it's usually smaller, and in an alloy it also counts how the atoms share the space.", "Our own script averages the atoms' charges, and gives any maximum of the density on a bond between two like atoms of a non-metal or metalloid to those atoms.", "Electrons between the atoms, as in an electride, count as an atom's unless the density has a maximum there.", "The values leave out spin–orbit coupling."], "values": {"mean_charges_e": {"Nb": 0.35, "Bi": -0.99, "Sb": -1.11}, "mean_basin_volumes_Å3": {"Nb": 17.2, "Bi": 23.9, "Sb": 23.4}}, "structure": {"cell": {"a": 5.317}, "sites": [["Nb", "6f", 0.2529, 0, 0.5], ["Bi", "1a", 0, 0, 0], ["Sb", "1b", 0.5, 0.5, 0.5]], "relaxed_in": "r²SCAN", "starting_structure": "a guess, made by putting other elements into another crystal's structure, and relaxing or resizing it with learned potentials"}, "ground_state": {"method": "r²SCAN", "program": "our DFT code", "energy_above_hull_meV_per_atom": 3, "magnetic_order": "none"}, "run_times": {"this_property": ["Our DFT code, r²SCAN single point with Bader charges (8 atoms, 686 k-points): 12 s on 4 vCPUs (AMD EPYC)."]}}